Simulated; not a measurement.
{"property": "how strain changes a point defect's energies", "host": "monoclinic HfO2", "formula": "HfO2", "defect": "an interstitial Au", "symbol": "Au_i", "method": "Plane-wave PAW DFT, in a supercell of 144 sites with one k-point away from Γ, Gaussian smearing of 0.01 eV and no symmetry, at 0 K and without vibrations, dispersion or spin–orbit coupling. Each charge starts from its own lowest site, structure and spin, which a search of many sites, rebonded shapes and random moves had found in r²SCAN and HSE06, without strain. HSE06 relaxed the atoms to 0.005 eV/Å without strain, and to 0.01 at each strain of the series. DD-r²SCAN and r²SCAN each moved the atoms again, without strain. Each method has its own lattice and elastic constants, and its cutoff's middle is 510 eV in HSE06, 570 eV in DD-r²SCAN and 570 eV in r²SCAN. DD-r²SCAN is a dielectric-dependent global hybrid on r²SCAN, whose 22.0% of exact exchange is the inverse of r²SCAN's optical permittivity. Each relaxed cell was searched for lower electronic states. A strained one starts from the unstrained structure and magnetic order, so another form may come lower under strain. Dipoles come from the stress less the perfect supercell's, averaged over the defect's own symmetry. Charged formation energies have Kumagai and Oba's correction, with r²SCAN's static permittivity and its slope in the strain. Their dipoles take the band edge's own slope, in place of the program's estimated offset.", "known_error": "Against measurements, and as a share of their mean size, HSE06 missed the volumes of 12 dopants in Si, Ge, GaAs and diamond by 20% on average, the pressure shifts of 16 levels in Si, Ge, GaAs and InP by 19%, and the traceless dipoles of 6 defects in Si and diamond by 26%, with every clear sign right. Most of those levels' shifts are largely the band's own. No other host was checked, and so no oxide or nitride.", "definitions": "Strain and stress are positive in tension. The conventional cell's a lies along x and its b in the plane of x and y, and tensors are listed as xx, yy, zz, yz, xz and xy. The elastic dipole is minus the formation energy's slope in the strain, with the atoms' chemical potentials fixed. The relaxation volume is that energy's slope in the pressure, where 1 Å³ is 6.24 meV/GPa. It's the crystal's change of volume at a fixed number of sites. An atom's listed neighbours are only its nearest, and may leave out bonds that are over about a tenth longer. A charged defect's values depend on where its electrons go, and have the Fermi level tied to the valence band's top unless they name the conduction band. Where a strain splits either edge, dipoles and slopes take its mean, while the series takes the highest valence state and the lowest conduction one. Under biaxial strain the crystal is a film on the named plane with a free face, and under uniaxial stress a bar along the named direction with free sides, both by linear elasticity. The values hold only for the printed form and its copies under the host's symmetry. Any form on an unlike site or along an unlike bond wasn't strained, though it can lie close in energy and have slopes of the other sign.", "notes": ["At the charge -1: The search had doubts of its own about this state, such as a rearranged host or a poor fit to a point charge."], "host_crystal": {"space_group": "P2_1/c", "a_b_c_Å": {"HSE06": [5.127, 5.174, 5.302], "DD-r²SCAN": [5.102, 5.164, 5.274], "r²SCAN": [5.113, 5.182, 5.295]}, "β_in_HSE06_degrees": 99.6, "volume_per_atom_Å3": {"HSE06": 11.56, "DD-r²SCAN": 11.42, "r²SCAN": 11.53}, "bulk_modulus_GPa": {"HSE06": 209, "DD-r²SCAN": 202, "r²SCAN": 195}, "elastic_constants_in_HSE06_GPa": {"C11": 358, "C12": 180, "C13": 107, "C15": 45, "C22": 421, "C23": 174, "C25": -9, "C33": 305, "C35": 2, "C44": 97, "C46": -11, "C55": 101, "C66": 141}, "band_gap_eV": {"HSE06": 5.72, "DD-r²SCAN": 6.59, "r²SCAN": 4.59}, "gap_under_pressure_meV_per_GPa": {"HSE06": 0.4, "DD-r²SCAN": 7.8, "r²SCAN": 5.4}, "dipole_to_add_per_unit_charge_for_the_conduction_band_in_HSE06_eV": [0.9, 1.7, -2.1, 0.0, -2.7, 0.0]}, "states": [{"charge": 3, "net_spin_μB": 0, "structure_in_HSE06": {"point_group_within_0.1_Å": "-1", "in_words": "One Au lies between the sites, with 4 O at 1.96 Å and 2 Hf at 2.65 Å. The host's other largest moves are Hf by 0.38 Å and Hf by 0.38 Å.", "nearest_atoms_Å": ["Au 0.00 0.00 0.00", "O -0.06 0.89 1.75", "O 0.06 -0.89 -1.75", "O -0.51 -1.69 0.85", "O 0.51 1.69 -0.85", "Hf -2.00 -0.21 1.72", "Hf 2.00 0.21 -1.72"]}, "Bader_charges_and_volumes_in_HSE06": "Au +1.08 e and 13.6 Å³; the perfect host's Hf +2.77 e and 9.8 Å³; the perfect host's O -1.39 e and 12.5 Å³", "elastic_dipole_eV": {"HSE06": [16.1, 23.9, 18.1, 0.5, -4.8, 1.3], "DD-r²SCAN": [14.8, 24.6, 15.3, 0.8, -4.7, 1.3], "r²SCAN": [15.6, 24.0, 15.8, 0.8, -4.4, 1.0]}, "relaxation_volume_Å3": {"HSE06": 14.5, "DD-r²SCAN": 13.2, "r²SCAN": 14.2}, "relaxation_volume_with_the_Fermi_level_at_the_conduction_band_Å3": {"HSE06": 14.7, "DD-r²SCAN": 17.0, "r²SCAN": 16.8}, "slopes_of_the_formation_energy": {"meV_per_%_of_biaxial_strain": {"(0 0 1)": {"HSE06": -250, "DD-r²SCAN": -262, "r²SCAN": -258}}, "meV_per_%_of_strain_under_uniaxial_stress": {"[1 0 0]": {"HSE06": -70, "DD-r²SCAN": -62, "r²SCAN": -70}}}}, {"charge": 1, "net_spin_μB": 0, "structure_in_HSE06": {"point_group_within_0.1_Å": "1", "in_words": "One Au lies between the sites, with 3 O at 2.07 to 2.18 Å and 4 Hf at 2.66 to 2.84 Å. The host's other largest moves are O by 0.40 Å and O by 0.36 Å.", "nearest_atoms_Å": ["Au 0.00 0.00 0.00", "O -0.74 -1.41 1.32", "O 1.78 0.97 -0.79", "O -1.28 1.73 0.32", "Hf 1.18 -0.54 -2.33", "Hf -2.47 -0.07 0.98", "Hf 0.64 2.69 0.51", "Hf 0.69 -2.72 0.41"]}, "Bader_charges_and_volumes_in_HSE06": "Au +0.32 e and 15.6 Å³", "elastic_dipole_eV": {"HSE06": [12.8, 21.1, 14.7, 2.5, -2.7, -1.8], "DD-r²SCAN": [12.6, 21.9, 14.0, 2.6, -2.6, -2.0], "r²SCAN": [12.6, 21.4, 13.9, 2.6, -2.3, -1.9]}, "relaxation_volume_Å3": {"HSE06": 11.7, "DD-r²SCAN": 11.5, "r²SCAN": 11.8}, "relaxation_volume_with_the_Fermi_level_at_the_conduction_band_Å3": {"HSE06": 11.7, "DD-r²SCAN": 12.7, "r²SCAN": 12.7}, "slopes_of_the_formation_energy": {"meV_per_%_of_biaxial_strain": {"(0 0 1)": {"HSE06": -214, "DD-r²SCAN": -219, "r²SCAN": -215}}, "meV_per_%_of_strain_under_uniaxial_stress": {"[1 0 0]": {"HSE06": -41, "DD-r²SCAN": -41, "r²SCAN": -41}}}}, {"charge": -1, "net_spin_μB": 0, "structure_in_HSE06": {"point_group_within_0.1_Å": "1", "in_words": "One Au lies between the sites, with 1 O at 2.27 Å, 2 O at 2.48 to 2.61 Å and 6 Hf at 2.56 to 3.06 Å. One O lies between the sites, with 3 Hf at 2.10 to 2.16 Å and 1 O at 2.36 Å. A site of O, which in the perfect crystal has 3 neighbours at a mean 2.08 Å, is empty, with 2 Hf at 2.05 to 2.06 Å and 1 Hf at 2.36 Å from its middle. The host's other largest moves are O by 0.75 Å, O by 0.38 Å, Hf by 0.38 Å and Hf by 0.33 Å.", "nearest_atoms_Å": ["O -0.26 -1.08 0.96", "Au 0.34 1.01 -0.96", "Hf 0.58 0.63 1.86", "Hf 1.04 -1.51 -0.70", "Hf -1.92 -1.69 2.20", "O -0.84 2.94 -0.94", "O -0.75 -0.26 3.11", "Hf -2.12 1.22 -0.30", "O 2.25 2.21 -1.98", "O 1.82 2.37 0.70", "Hf 1.59 0.67 -3.40", "Hf 1.09 3.84 -0.71", "Hf 3.33 1.12 -0.29"]}, "Bader_charges_and_volumes_in_HSE06": "Au -0.54 e and 19.1 Å³; O -1.36 e and 11.8 Å³", "elastic_dipole_eV": {"HSE06": [18.3, 17.9, 14.9, 2.5, 4.7, -4.6], "DD-r²SCAN": [19.3, 17.1, 17.7, 2.2, 5.0, -4.7], "r²SCAN": [19.3, 17.0, 17.1, 2.2, 4.9, -4.5]}, "relaxation_volume_Å3": {"HSE06": 12.1, "DD-r²SCAN": 13.6, "r²SCAN": 13.8}, "relaxation_volume_with_the_Fermi_level_at_the_conduction_band_Å3": {"HSE06": 12.1, "DD-r²SCAN": 12.3, "r²SCAN": 13.0}, "slopes_of_the_formation_energy": {"meV_per_%_of_biaxial_strain": {"(0 0 1)": {"HSE06": -208, "DD-r²SCAN": -182, "r²SCAN": -185}}, "meV_per_%_of_strain_under_uniaxial_stress": {"[1 0 0]": {"HSE06": -73, "DD-r²SCAN": -87, "r²SCAN": -86}}}}], "levels": [{"transition": "(+3/+1)", "above_the_valence_band_eV": {"HSE06": 2.13, "DD-r²SCAN": 2.55, "r²SCAN": 1.42}, "growth_of_its_distance_from_the_valence_band_meV_per_GPa": {"HSE06": -9, "DD-r²SCAN": -6, "r²SCAN": -7}, "growth_of_its_distance_from_the_conduction_band_meV_per_GPa": {"HSE06": 9, "DD-r²SCAN": 13, "r²SCAN": 13}}, {"transition": "(+1/-1)", "above_the_valence_band_eV": {"HSE06": 3.83, "DD-r²SCAN": 4.27, "r²SCAN": 2.95}, "growth_of_its_distance_from_the_valence_band_meV_per_GPa": {"HSE06": 1, "DD-r²SCAN": 7, "r²SCAN": 6}, "growth_of_its_distance_from_the_conduction_band_meV_per_GPa": {"HSE06": -1, "DD-r²SCAN": 1, "r²SCAN": -1}}], "agreement_of_the_methods": "Each of the defect's volumes and slopes has 3 methods. Of the 15 that aren't close to zero, they agree on every sign, and their range is a median 12% of the largest size. They differ on the order of the charges' volumes.", "series_in_HSE06": {"hydrostatic_pressure": {"volume_change_%": [-1.5, 0.0, 1.5], "pressure_GPa": [3.05, 0.0, -3.16], "band_gap_eV": [5.732, 5.718, 5.723], "charge_+3": {"change_in_formation_energy_meV": [260, 0, -305], "the_same_at_the_conduction_band_meV": [301, 0, -291], "mean_distance_from_Au_to_its_4_nearest_O_Å": [1.96, 1.962, 1.965]}, "charge_+1": {"change_in_formation_energy_meV": [222, 0, -234], "the_same_at_the_conduction_band_meV": [235, 0, -229], "mean_distance_from_Au_to_its_3_nearest_O_Å": [2.134, 2.141, 2.147]}, "charge_-1": {"change_in_formation_energy_meV": [254, 0, -224], "mean_distance_from_Au_to_its_2_nearest_O_Å": [2.366, 2.371, 2.38]}, "(+3/+1)_above_the_valence_band_eV": [2.113, 2.132, 2.167], "(+1/-1)_above_the_valence_band_eV": [3.847, 3.831, 3.836]}, "biaxial_strain_on_(0 0 1)": {"strain_%": [-2.0, -1.0, 0.0, 1.0, 2.0], "stress_GPa": [-8.91, -4.41, 0.0, 4.24, 8.28], "volume_change_per_unit_strain": 1.08, "band_gap_eV": [5.882, 5.782, 5.718, 5.67, 5.63], "rise_of_the_valence_top_beyond_its_mean_slope_meV": [-37, -8, 0, -7, -28], "charge_+3": {"change_in_formation_energy_meV": [441, 237, 0, -260, -542], "the_same_at_the_conduction_band_meV": [932, 428, 0, -405, -807], "mean_distance_from_Au_to_its_4_nearest_O_Å": [1.962, 1.962, 1.962, 1.962, 1.962]}, "charge_+1": {"change_in_formation_energy_meV": [422, 212, 0, -217, -442], "the_same_at_the_conduction_band_meV": [585, 276, 0, -266, -530], "mean_distance_from_Au_to_its_3_nearest_O_Å": [2.143, 2.138, 2.141, 2.146, 2.158]}, "charge_-1": {"change_in_formation_energy_meV": [488, 222, 0, -198, -383], "mean_distance_from_Au_to_its_2_nearest_O_Å": [2.338, 2.355, 2.371, 2.387, 2.396]}, "(+3/+1)_above_the_valence_band_eV": [2.122, 2.119, 2.132, 2.153, 2.182], "(+1/-1)_above_the_valence_band_eV": [3.864, 3.836, 3.831, 3.841, 3.86]}, "uniaxial_stress_along_[1 0 0]": {"strain_%": [-1.0, 0.0, 1.0], "stress_GPa": [-2.48, 0.0, 2.59], "volume_change_per_unit_strain": 0.49, "band_gap_eV": [5.737, 5.718, 5.7], "charge_+3": {"change_in_formation_energy_meV": [66, 0, -74], "the_same_at_the_conduction_band_meV": [122, 0, -129], "mean_distance_from_Au_to_its_4_nearest_O_Å": [1.963, 1.962, 1.961]}, "charge_+1": {"change_in_formation_energy_meV": [41, 0, -42], "the_same_at_the_conduction_band_meV": [60, 0, -60], "mean_distance_from_Au_to_its_3_nearest_O_Å": [2.132, 2.141, 2.15]}, "charge_-1": {"change_in_formation_energy_meV": [75, 0, -70], "mean_distance_from_Au_to_its_2_nearest_O_Å": [2.367, 2.371, 2.377]}, "(+3/+1)_above_the_valence_band_eV": [2.119, 2.132, 2.148], "(+1/-1)_above_the_valence_band_eV": [3.848, 3.831, 3.817]}}, "run_times": ["HSE06 relaxation and search for lower states of the perfect supercell, in the DFT code (144 atoms): 42 s on one H200.", "HSE06 relaxation and search for lower states, in the DFT code, 3 runs (145 atoms): 43 to 48 s each on one H100.", "HSE06 relaxations and searches for lower states under strain of the perfect supercell, in the DFT code, 2 runs (144 atoms): 76 to 92 s each on one H200.", "HSE06 relaxations and searches for lower states under strain of the perfect supercell, in the DFT code (144 atoms): 138 s on one H100.", "HSE06 relaxations and searches for lower states under strain, in the DFT code, 3 runs (145 atoms): 293 to 321 s each on one H100.", "DD-r²SCAN relaxation and search for lower states of the perfect supercell, in the DFT code (144 atoms): 56 s on one H200.", "DD-r²SCAN relaxation and search for lower states, in the DFT code, 3 runs (145 atoms): 69 to 85 s each on one H100.", "r²SCAN relaxation and search for lower states of the perfect supercell, in the DFT code (144 atoms): 178 s on 16 vCPUs (AMD EPYC).", "r²SCAN relaxation and search for lower states, in the DFT code, 3 runs (145 atoms): 147 to 579 s each on 16 vCPUs (AMD EPYC, Intel Xeon)."]}